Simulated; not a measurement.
{"formula": "K2Mn3Se4", "space_group": "Ibam", "property": "magnetic ground state among collinear orders", "method": {"name": "r²SCAN+rVV10", "program": "dft", "known_error": "On insulators without a U in our tests, it told rightly whether a magnet has a net moment or is an antiferromagnet in 124 of 135, missed measured ordered moments by 0.4 μB on average, and gave an order to 9 of 22 that really have none. Its competing phases and elements may have used any of our builds. Put on one zero, their energies agreed within 0.13 meV per atom in nine of ten, but about one magnetic run in fifty ended in another state."}, "notes": ["The moments are spins alone, and a site's is that within a sphere whose radius is about 0.4 of its atom's shortest bond.", "A label such as Mn1 counts that element's sites, in the structure's order.", "Without a U, the gap in r²SCAN+rVV10 of a compound with moments on an open d shell can be several times too narrow."], "caution": "Some of these results are doubtful; see the notes after them.", "structure": {"cell": {"a": 5.877, "b": 11.5, "c": 13.718}, "sites": [["K", "8j", 0.2375, 0.3766, 0], ["Mn", "4a", 0, 0, 0.25], ["Mn", "8g", 0, 0.2604, 0.25], ["Se", "16k", 0.2318, 0.1303, 0.141]], "relaxed_in": "r²SCAN+rVV10", "starting_structure": "a guess, made by putting other elements into another crystal's structure, and relaxing or resizing it with learned potentials"}, "values": {"magnetic_order": "antiferromagnetic", "kind_of_order_is_decided_in_this_method": true, "net_moment_μB_per_formula_unit": 0.0, "site_moments_μB": {"Mn1": [4.18, -4.18], "Mn2": [4.08, -4.08]}, "list_of_orders": [{"order": "the ground state's order (spins opposed in all of the Mn2–Mn2 pairs at 2.95 Å, all of the Mn1–Mn2 pairs at 2.99 Å and all of the Mn1–Mn1 pairs at 6.86 Å)", "energy_meV_per_magnetic_atom": -342}, {"order": "spins opposed in all of the Mn2–Mn2 pairs at 2.95 Å, all of the Mn1–Mn2 pairs at 2.99 Å and none of the Mn1–Mn1 pairs at 6.86 Å", "energy_meV_per_magnetic_atom": -338}, {"order": "spins opposed in all of the Mn2–Mn2 pairs at 2.95 Å, half of the Mn1–Mn2 pairs at 2.99 Å and none of the Mn1–Mn1 pairs at 6.86 Å", "energy_meV_per_magnetic_atom": -301}, {"order": "parallel spins", "energy_meV_per_magnetic_atom": 0}]}, "ground_state": {"method": "r²SCAN+rVV10", "program": "dft", "energy_above_hull_meV_per_atom": 0}, "notes_on_the_results": {"notes": ["By their coarse meshes of k-points, the list's energies can be several meV off.", "Spins are opposed in all of the Mn2–Mn2 pairs at 2.95 Å and in all of the Mn1–Mn2 pairs at 2.99 Å.", "This is the lowest state found from 31 collinear starts. The list's distances and energies, per Mn, are from rougher runs with fewer k-points, on one structure close to the final one. With the two compared states relaxed and with the full k-points, this state lies 281 meV per Mn below parallel spins. The list leaves out further states, from −266 up."]}}